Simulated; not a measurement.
{"material": "amorphous Si₆₉Al₂₅Sc₆ oxynitride with 37% N", "family": "silicate, aluminate and oxynitride glasses", "design": {"Al": 25, "Mg": 0, "Sr": 0, "La": 0, "Y": 0, "Sc": 6, "Ta": 0, "Ti": 0, "nitrogen": 37}, "nominal_atomic_percent": {"Si": 26.98, "Al": 9.78, "Sc": 2.35, "O": 38.36, "N": 22.53}, "method": "One small cell of this glass, which a learned potential quenched from the melt. r²SCAN in the DFT code relaxed the atoms without spin, in a cell whose volume the potential had set, and HSE06 was run on the result. A gap lies between a cell's highest filled and lowest empty levels at Γ, so tail and defect states count. The formation energy is from the elements' crystals and O₂ and N₂ molecules, with no correction. The quench is many orders of magnitude faster than any real melt's, and the glass has no hydrogen or pores, so a deposited film may be denser or lighter. This composition may crystallise, unmix or lose nitrogen when it is really melted.", "check_against_measurements": "None of these values has been checked against measurements.", "atoms_in_the_cell": {"Al": 7, "N": 17, "O": 30, "Sc": 2, "Si": 21}, "shows_crystalline_order": false, "formation_energy_ev_per_atom": -2.259, "r2scan_gap_ev": 3.367, "hse06_gap_ev": 4.6, "relaxation": {"converged": true, "steps": 7, "energy_change_ev": -0.11, "largest_force_left_ev_per_angstrom": 0.051}, "structure_from_the_learned_potential": {"cubic_cell_side_angstrom": 9.833, "positions_angstrom": {"Al": [[7.584, 5.564, 8.558], [6.153, 9.295, 4.989], [8.879, 9.527, 3.57], [7.277, 1.742, 3.239], [0.331, 7.126, 7.547], [9.402, 5.19, 5.79], [5.693, 6.366, 1.278]], "N": [[9.75, 1.47, 0.26], [7.099, 1.406, 8.919], [0.316, 3.509, 5.313], [2.447, 7.555, 1.283], [5.417, 2.324, 6.936], [0.084, 7.195, 0.674], [1.011, 3.059, 8.096], [3.268, 0.084, 2.299], [6.171, 5.42, 2.833], [0.087, 0.96, 7.142], [1.902, 7.887, 8.305], [7.283, 0.296, 6.305], [9.482, 8.815, 5.112], [7.552, 2.067, 1.47], [4.527, 0.369, 4.845], [7.145, 6.621, 0.14], [5.037, 4.82, 5.285]], "O": [[2.667, 3.366, 0.338], [5.147, 2.93, 0.412], [0.814, 6.982, 3.429], [8.955, 8.349, 7.701], [6.016, 7.562, 5.293], [8.825, 4.74, 2.649], [3.542, 4.347, 7.733], [0.906, 2.929, 2.483], [0.414, 9.331, 2.395], [0.836, 6.549, 5.889], [4.377, 5.419, 0.598], [6.446, 5.723, 7.268], [2.386, 8.602, 4.696], [8.127, 2.908, 6.912], [9.036, 1.54, 3.79], [1.609, 5.453, 9.191], [2.089, 0.653, 9.273], [6.252, 2.895, 3.927], [8.096, 7.323, 2.596], [3.492, 0.196, 7.229], [3.319, 2.635, 5.825], [7.626, 4.011, 9.515], [5.132, 7.892, 1.893], [1.834, 1.287, 4.096], [4.082, 8.981, 9.6], [7.844, 5.705, 4.924], [4.035, 3.786, 2.7], [8.016, 9.186, 0.811], [7.122, 9.827, 3.556], [9.118, 5.616, 7.552]], "Sc": [[9.242, 3.544, 1.183], [1.664, 1.198, 1.615]], "Si": [[6.693, 2.721, 0.12], [3.078, 0.111, 3.987], [4.054, 3.934, 1.067], [8.25, 7.569, 0.902], [2.258, 4.052, 8.694], [3.822, 8.614, 1.365], [8.865, 9.502, 6.572], [9.763, 2.664, 6.754], [6.22, 6.044, 5.73], [4.415, 3.698, 6.479], [7.757, 5.8, 3.186], [5.336, 4.199, 3.664], [1.653, 6.984, 9.73], [0.62, 2.424, 4.018], [0.947, 7.801, 2.044], [2.921, 9.244, 8.508], [6.984, 1.71, 7.22], [8.164, 0.863, 0.324], [0.776, 1.426, 8.649], [0.979, 7.816, 4.822], [4.195, 1.279, 6.224]]}}, "structure_relaxed_by_dft": {"cubic_cell_side_angstrom": 9.833, "positions_angstrom": {"Al": [[7.566, 5.559, 8.558], [6.146, 9.29, 5.005], [8.866, 9.5, 3.573], [7.274, 1.747, 3.258], [0.34, 7.141, 7.538], [9.405, 5.198, 5.777], [5.693, 6.39, 1.267]], "N": [[9.742, 1.461, 0.251], [7.1, 1.418, 8.934], [0.311, 3.509, 5.325], [2.456, 7.561, 1.29], [5.42, 2.334, 6.922], [0.087, 7.183, 0.675], [1.022, 3.049, 8.095], [3.269, 0.081, 2.305], [6.187, 5.408, 2.795], [0.079, 0.962, 7.139], [1.894, 7.902, 8.313], [7.28, 0.302, 6.307], [9.482, 8.804, 5.114], [7.568, 2.084, 1.484], [4.524, 0.381, 4.862], [7.143, 6.629, 0.13], [5.024, 4.816, 5.263]], "O": [[2.696, 3.408, 0.316], [5.173, 2.987, 0.4], [0.819, 6.944, 3.435], [8.956, 8.349, 7.699], [6.024, 7.554, 5.293], [8.838, 4.75, 2.621], [3.546, 4.367, 7.718], [0.891, 2.9, 2.483], [0.422, 9.296, 2.411], [0.844, 6.558, 5.891], [4.369, 5.466, 0.581], [6.435, 5.668, 7.257], [2.383, 8.598, 4.684], [8.128, 2.915, 6.922], [9.037, 1.524, 3.826], [1.58, 5.466, 9.154], [2.087, 0.648, 9.289], [6.218, 2.883, 3.915], [8.113, 7.332, 2.602], [3.492, 0.212, 7.25], [3.297, 2.631, 5.855], [7.654, 4.016, 9.535], [5.141, 7.903, 1.918], [1.821, 1.271, 4.089], [4.088, 8.967, 9.609], [7.852, 5.704, 4.906], [4.038, 3.806, 2.676], [8.016, 9.18, 0.819], [7.111, 9.822, 3.555], [9.115, 5.63, 7.54]], "Sc": [[9.241, 3.528, 1.171], [1.626, 1.131, 1.649]], "Si": [[6.708, 2.736, 0.129], [3.084, 0.108, 3.993], [4.067, 3.979, 1.052], [8.253, 7.561, 0.9], [2.264, 4.066, 8.677], [3.84, 8.613, 1.373], [8.855, 9.496, 6.566], [9.753, 2.657, 6.768], [6.207, 6.031, 5.726], [4.408, 3.703, 6.47], [7.763, 5.799, 3.174], [5.335, 4.205, 3.64], [1.665, 6.993, 9.732], [0.615, 2.422, 4.028], [0.948, 7.761, 2.046], [2.929, 9.25, 8.523], [6.984, 1.71, 7.233], [8.159, 0.86, 0.342], [0.78, 1.416, 8.649], [0.98, 7.81, 4.805], [4.193, 1.29, 6.243]]}}, "run_times": ["a learned potential's quench at 7 K/ps in LAMMPS, 4 melts to a run, 4 runs (396 to 399 atoms): 4,995 to 5,116 s each on 4 vCPUs (AMD EPYC).", "a learned potential's quench of 6 small cells in LAMMPS (79 atoms): 211 s on 4 vCPUs (AMD EPYC).", "r²SCAN relaxation, 6 runs (77 to 82 atoms): 16 to 72 s each on 16 vCPUs (AMD EPYC, Intel Xeon).", "r²SCAN single point, 6 runs (77 to 82 atoms): 6 to 13 s each on 16 vCPUs (AMD EPYC, Intel Xeon).", "HSE06 single point, 6 runs (77 to 82 atoms): 11 to 17 s each on 16 vCPUs (AMD EPYC, Intel Xeon)."]}